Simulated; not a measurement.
{"series": "Local modes of Al_Zr–N_O(+3) across hosts", "what_changes": "the host", "about": "These values are gathered from the members' own records, and the series may have further members that aren't given here. A pair of members is compared in the methods that have both. The methods disagree on it if two put it in opposite orders, each by more than any stated margin, and it's otherwise too close to tell if one is within that margin. Signs are counted likewise. A percentage is null where the mean size is within the margin. Agreement between methods doesn't show that they're right.", "quantities": [{"quantity": "the harmonic wavenumber of the highest local vibrational mode of the defect's light atoms and their neighbours, in cm⁻¹", "methods_and_checks": ["Plane-wave PAW DFT in VASP, by finite displacements, in cells of 64 to 224 sites. Each method relaxes the defect itself, on one fixed lattice. A mode counts as local only outside the host's phonon bands, so a defect with none may still vibrate faster than one whose mode lies in a gap between them. Another method's value is for the mode that is highest in r²SCAN, though it may not be that method's own highest. It's r²SCAN's value times their ratio, which may be from a smaller cell or fewer k-points. A small v is a vacancy. For modes of heavier atoms, r²SCAN passed a check against 45 measured lines in semiconductors, with none in an oxide. It found no mode for one. Its harmonic values of the rest were 2.0% off on average and 9% at worst, and its changes between defects in one host were 8% off, with the right sign in 269 of the 270 that were over 3%. HSE06 was about 2% off, and PBEsol and RPBE 3 to 4% too low."], "members": [{"member": "Hf₀.₅Zr₀.₅O₂ in hafnia's polar orthorhombic form, with Hf and Zr in alternate (001) planes", "note": "In r²SCAN it lies 48% above the host's phonon bands. The light atom with the largest share is N (59%), which is nearest to O at 1.34 Å and O at 1.36 Å.", "r²SCAN": 1156.0, "HSE06": 1237.0, "PBEsol": 1137.0, "RPBE": 1113.0}, {"member": "monoclinic ZrO₂", "note": "In r²SCAN it lies 55% above the host's phonon bands. The light atom with the largest share is N (57%), which is nearest to O at 1.30 Å and O at 1.36 Å.", "r²SCAN": 1249.0, "HSE06": 1320.0, "PBEsol": 1217.0, "RPBE": 1204.0}], "agreement": {"margin": 10.0, "all methods": {"on_each_member's_sign": {"agree": 2, "disagree": 0}, "on_each_pair's_order": {"agree": 1, "disagree": 0}}, "HSE06 against r²SCAN": {"on_each_member's_sign": {"agree": 2, "disagree": 0}, "on_each_pair's_order": {"agree": 1, "disagree": 0}, "mean_difference": 76.0, "mean_absolute_difference_as_percent_of_the_mean_size": 6.3, "mean_absolute_difference_in_changes_between_members_as_percent_of_their_mean_size": 10.8}, "PBEsol against r²SCAN": {"on_each_member's_sign": {"agree": 2, "disagree": 0}, "on_each_pair's_order": {"agree": 1, "disagree": 0}, "mean_difference": -25.5, "mean_absolute_difference_as_percent_of_the_mean_size": 2.1, "mean_absolute_difference_in_changes_between_members_as_percent_of_their_mean_size": 14.0}, "RPBE against r²SCAN": {"on_each_member's_sign": {"agree": 2, "disagree": 0}, "on_each_pair's_order": {"agree": 1, "disagree": 0}, "mean_difference": -44.0, "mean_absolute_difference_as_percent_of_the_mean_size": 3.7, "mean_absolute_difference_in_changes_between_members_as_percent_of_their_mean_size": 2.2}}}]}